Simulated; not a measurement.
{"material": "Ia-3d Y₃Al₅O₁₂(110) on R-3m NaHF₂(01-12)", "family": "junctions of semiconductors and insulators", "design": {"substrate": "NaHF2", "film": "Y3Al5O12", "fit": 1}, "method": "One abrupt interface between two stoichiometric slabs in vacuum, at 0 K, with the film strained to the substrate. Indices are on the axes of each space group's standard setting. Each crystal was relaxed beforehand in r²SCAN+rVV10 in VASP. The learned potential PET-MAD ranked its faces and endings, and with D3 chose the arrangement, and but for magnetic metals and some other magnets set the film's thinning and inner displacements and each slab's far face, which DFT holds as they are. r²SCAN+rVV10 in our DFT code (PAW, 480 eV, dipole correction) relaxed up to 6 Å on each side of the interface, and the same atoms of each slab alone, for up to three pairs of endings. The values are those of the pair with the highest work of separation less the cost of its two cuts, which is the potential's less what the bare slabs gain in DFT. That pair's bare film is then compared, by its shape, with a table, made once beforehand, of the substrates that this library's calculations relaxed for the same cut of its face. Here the most like of them lies clearly above the lowest in a cell that tiles this one, of those with no more paired anions. So the film is also started from that lowest slab, strained to fit, and relaxed and run in the same way as the search's. It ends 0.25 J/m² lower, so the work of separation, the film's bare levels and the dipole are that film's. The field that carries the film's band edges to the interface in the joined cell is still fitted with the search's own film. Band edges are those of the unstrained bulk crystals in HSE06, plus any spin–orbit shift, lined up by the atoms' potentials in each slab's middle, and followed to the interface along any field there. The spin–orbit shifts of Y₃Al₅O₁₂ are from r²SCAN in VASP.", "check_against_measurements": {"summary": "The valence offsets were compared with published measurements on 103 pairs, whatever face was measured, and the conduction offsets on 40, many of them derived from measured gaps. They were 0.91 and 0.93 eV off (root mean square). Half of the valence offsets were within 0.38 eV, but 19 missed by over 1 eV, and the worst by 3.9 eV. Sorted afterwards, those with a face that is said to be made neutral by a partly filled plane, or with a warning of a field, did no better than predicting no change, and those with a gap of over 6 eV were about 1.2 eV off. The work and the dipole are unchecked. About a fifth of the library was added after this comparison: most of its magnets, ordered alloys and semimetals, every crystal of over 24 atoms, and those with Pr, Nd or a noble gas.", "properties": {"valence offset": {"bar": "missed, with a mean error in a change of 0.92 eV, against a bar of 0.35 and 1.76 for predicting no change", "least_change_taken_as_resolved": "0.95 eV"}, "conduction offset": {"bar": "missed, with a mean error in a change of 0.70 eV, against a bar of 0.35 and 1.42 for predicting no change", "least_change_taken_as_resolved": "0.95 eV"}}}, "known_limit": "Our DFT code often warns that a k-mesh, which is shifted off Γ, lacks the crystal's symmetry. For 107 bulk crystals with that warning, the HSE06 gaps were within 0.1 eV of VASP's. Its effect on the slabs is untested.", "warnings": ["Only those faces of Y₃Al₅O₁₂ that have small cells were tried, so it may have one of lower energy.", "Nothing tests how far the two crystals would react in time, or whether this interface could be grown. Other faces, endings or oxygen contents can give very different values."], "caution": "Some of these results are doubtful; see the notes after them.", "substrate": {"formula": "NaHF2", "space_group": "R-3m", "lattice_lengths_A": [3.359, 3.359, 13.72], "face": "(01-12)", "cells_in_the_ending": 1, "outer_planes_before_relaxing": "F, NaH at 0.4 Å, F at 0.9 Å, F at 2.7 Å", "on_the_relaxed_bare_face": "each element's outermost atom lies at a depth of 0.0 Å for F, 0.4 Å for H and 0.5 Å for Na", "hse06_gap_eV": 9.4, "r2scan_rvv10_gap_without_spin_orbit_coupling_eV": 7.84, "spin_orbit_coupling_included": false, "bare_ionisation_energy_eV": 9.84, "bare_electron_affinity_eV": 0.44}, "film": {"formula": "Y3Al5O12", "space_group": "Ia-3d", "lattice_lengths_A": [11.98, 11.98, 11.98], "face": "(110)", "cells_in_the_ending": 1, "outer_planes_before_relaxing": "O, YAl at 0.4 Å, O₃ at 1.0 Å, Y₂Al₂O₄ at 1.6 Å (the cut goes through a plane of O₄, and leaves it partly filled, with O)", "on_the_relaxed_bare_face": "each element's outermost atom lies at a depth of 0.0 Å for O, 0.6 Å for Y and 0.7 Å for Al", "note": "The lattice lengths are the unstrained crystal's, and the bare levels the strained film's.", "hse06_gap_eV": 6.25, "r2scan_rvv10_gap_without_spin_orbit_coupling_eV": 5.06, "spin_orbit_coupling_included": true, "bare_ionisation_energy_eV": 7.42, "bare_electron_affinity_eV": 1.17}, "fit": "1 cell of Y₃Al₅O₁₂(110) on 6 of NaHF₂(01-12), with [1-11] along [2-1-10], in 100.1 Å² and 368 atoms; the film is strained by +1.6% and −2.9% in the plane and +0.5% along its normal", "values": {"valence_offset_eV": 3.99, "conduction_offset_eV": 0.84, "work_of_separation_J_per_m2": 1.11, "shortest_distance_across_A": 1.79, "interface_dipole_eV": 1.58, "alignment": "staggered (type II), with the lower conduction edge in NaHF₂ and the higher valence edge in Y₃Al₅O₁₂"}, "standard_errors": {}, "definitions": {"valence_offset_eV": "The film's valence edge less the substrate's.", "conduction_offset_eV": "The film's conduction edge less the substrate's.", "work_of_separation_J_per_m2": "The energy to part the interface into two relaxed slabs, with the film still strained.", "shortest_distance_across_A": "The shortest distance between an atom of the substrate and one of the film.", "interface_dipole_eV": "How far joining raises the film's levels against the substrate's, from where a common vacuum level puts them."}, "search": ["the learned potential PET-MAD, with D3's dispersion, relaxed 32 placings, and has a work of separation of 1.48 J/m² for this one, against its own bare slabs", "NaHF₂ ends, before relaxing and in one cell of its face, in F, NaH at 0.4 Å, F at 0.9 Å, F at 2.7 Å", "Y₃Al₅O₁₂ ends, before relaxing and in one cell of its face, in O, YAl at 0.4 Å, O₃ at 1.0 Å, Y₂Al₂O₄ at 1.6 Å (the cut goes through a plane of O₄, and leaves it partly filled, with O)"], "other_endings": [], "bonding": "shortest distance across 1.79 Å (Al–F, the film's atom first); contacts within 1.17 times their covalent radii and 0.7 Å of both atoms' shortest: Al–F 3.0 per nm² at 1.79–1.86 Å, O–Na 9.0 per nm² at 2.11–2.52 Å, Y–F 5.0 per nm² at 2.36–2.88 Å, Y–H 1.0 per nm² at 2.54 Å, Al–Na 1.0 per nm² at 2.89 Å", "structure": {"cell_A": [[-10.077, 0.0, 0.0], [-3.359, -9.935, 0.0], [0.0, 0.0, 53.76]], "symbols": "F Na H F F Na H F F Na H F F Na H F F Na H F F Na H F F Na H F F Na H F F Na H F F Na H F F Na H F F Na H F F Na H F F Na H F F Na H F F Na H F F Na H F F Na H F F Na H F F Na H F F Na H F F Na H F F Na H F F Na H F F Na H F F Na H F F Na H F F Na H F F Na H F F Na H F F Na H F F Na H F F Na H F F Na H F F Na H F F Na H F F Na H F F Na H F F Na H F F Na H F F Na H F F Na H F O Y Al O O O Y Y Al Al O O O O O O O O Al Al Al Al O O O O O O O O Y Y Al Al O O O O Y Y Al Al O O O O Y Y Al Al O O O O O O O O Al Al Al Al O O O O O O O O Y Y Al Al O O O O Y Y Al Al O O O O Y Y Al Al O O O O O O O O Al Al Al Al O O O O O O O O Y Y Al Al O O O O Y Y Al Al O O O O Y Y Al Al O O O O O O O O Al Al Al Al O O O O O O O O Y Y Al Al O O O O Y Y Al Al O O O O Y Y Al Al O O O O O O O O Al Al Al Al O O O O O O O O Y Y Al Al O O O Y Al O", "substrate_atoms": 168, "positions_from_the_learned_potential_A": [[-8.4, -3.38, 7.02], [-6.72, -2.01, 7.46], [-8.4, -4.41, 7.38], [-8.4, -0.55, 7.79], [-6.72, -2.19, 9.7], [-8.4, -0.74, 10.1], [-6.72, -3.23, 10.14], [-6.72, -4.27, 10.57], [-8.4, -1.01, 12.38], [-6.72, -4.54, 12.83], [-8.4, -2.06, 12.83], [-8.4, -3.1, 13.27], [-6.72, -4.85, 15.06], [-8.4, -3.41, 15.51], [-6.72, -0.92, 15.51], [-10.08, -1.97, 15.95], [-8.4, -3.71, 17.74], [-6.72, -2.27, 18.18], [-8.4, -4.76, 18.18], [-8.4, -0.83, 18.63], [-6.69, -2.48, 20.5], [-8.45, -1.18, 20.81], [-6.63, -3.56, 20.96], [-10.05, -4.61, 21.58], [-9.31, -0.49, 23.87], [-9.71, -4.58, 24.47], [-8.85, -1.85, 23.86], [-8.5, -2.74, 23.66], [-5.04, -3.38, 7.02], [-3.36, -2.01, 7.46], [-5.04, -4.41, 7.38], [-5.04, -0.55, 7.79], [-3.36, -2.19, 9.7], [-5.04, -0.74, 10.1], [-3.36, -3.23, 10.14], [-3.36, -4.27, 10.57], [-5.04, -1.01, 12.38], [-3.36, -4.54, 12.83], [-5.04, -2.06, 12.83], [-5.04, -3.1, 13.27], [-3.36, -4.85, 15.06], [-5.04, -3.41, 15.51], [-3.36, -0.92, 15.51], [-6.72, -1.97, 15.95], [-5.04, -3.71, 17.74], [-3.36, -2.27, 18.18], [-5.04, -4.76, 18.18], [-5.04, -0.83, 18.63], [-3.48, -2.6, 20.58], [-5.12, -0.94, 20.89], [-3.41, -3.57, 21.09], [-6.58, -4.57, 21.39], [-5.34, -0.94, 23.29], [-6.85, -3.86, 24.82], [-5.16, -1.68, 23.93], [-4.82, -2.63, 24.82], [-8.4, -8.35, 7.02], [-6.72, -6.98, 7.46], [-8.4, -9.38, 7.38], [-8.4, -5.52, 7.79], [-6.72, -7.16, 9.7], [-8.4, -5.71, 10.1], [-6.72, -8.19, 10.14], [-6.72, -9.24, 10.57], [-8.4, -5.98, 12.38], [-6.72, -9.51, 12.83], [-8.4, -7.03, 12.83], [-8.4, -8.07, 13.27], [-6.72, -9.81, 15.06], [-8.4, -8.37, 15.51], [-6.72, -5.89, 15.51], [-10.08, -6.94, 15.95], [-8.4, -8.68, 17.74], [-6.72, -7.24, 18.18], [-8.4, -9.72, 18.18], [-8.4, -5.8, 18.63], [-6.71, -7.52, 20.49], [-8.33, -5.96, 20.99], [-6.73, -8.5, 21.02], [-10.28, -9.58, 21.42], [-8.04, -5.84, 23.38], [-10.49, -9.37, 23.69], [-7.75, -6.61, 23.91], [-7.18, -7.75, 24.59], [-1.68, -3.38, 7.02], [-10.08, -2.01, 7.46], [-1.68, -4.41, 7.38], [-1.68, -0.55, 7.79], [-10.08, -2.19, 9.7], [-1.68, -0.74, 10.1], [-10.08, -3.23, 10.14], [-10.08, -4.27, 10.57], [-1.68, -1.01, 12.38], [-10.08, -4.54, 12.83], [-1.68, -2.06, 12.83], [-1.68, -3.1, 13.27], [-10.08, -4.85, 15.06], [-1.68, -3.41, 15.51], [-10.08, -0.92, 15.51], [-3.36, -1.97, 15.95], [-1.68, -3.71, 17.74], [-10.08, -2.27, 18.18], [-1.68, -4.76, 18.18], [-1.68, -0.83, 18.63], [-10.16, -2.6, 20.52], [-1.78, -1.1, 20.81], [-10.1, -3.62, 21.07], [-3.35, -4.61, 21.66], [-1.75, -1.28, 22.99], [-3.35, -4.36, 23.98], [-1.68, -1.92, 23.73], [-1.81, -2.85, 24.69], [-5.04, -8.35, 7.02], [-3.36, -6.98, 7.46], [-5.04, -9.38, 7.38], [-5.04, -5.52, 7.79], [-3.36, -7.16, 9.7], [-5.04, -5.71, 10.1], [-3.36, -8.19, 10.14], [-3.36, -9.24, 10.57], [-5.04, -5.98, 12.38], [-3.36, -9.51, 12.83], [-5.04, -7.03, 12.83], [-5.04, -8.07, 13.27], [-3.36, -9.81, 15.06], [-5.04, -8.37, 15.51], [-3.36, -5.89, 15.51], [-6.72, -6.94, 15.95], [-5.04, -8.68, 17.74], [-3.36, -7.24, 18.18], [-5.04, -9.72, 18.18], [-5.04, -5.8, 18.63], [-3.29, -7.44, 20.45], [-5.01, -6.0, 20.82], [-3.35, -8.58, 20.57], [-6.76, -9.53, 21.56], [-5.26, -5.48, 24.39], [-6.63, -9.89, 24.0], [-5.21, -6.28, 23.43], [-5.06, -7.12, 22.84], [-11.76, -8.35, 7.02], [-10.08, -6.98, 7.46], [-11.76, -9.38, 7.38], [-11.76, -5.52, 7.79], [-10.08, -7.16, 9.7], [-11.76, -5.71, 10.1], [-10.08, -8.19, 10.14], [-10.08, -9.24, 10.57], [-11.76, -5.98, 12.38], [-10.08, -9.51, 12.83], [-11.76, -7.03, 12.83], [-11.76, -8.07, 13.27], [-10.08, -9.81, 15.06], [-11.76, -8.37, 15.51], [-10.08, -5.89, 15.51], [-3.36, -6.94, 15.95], [-11.76, -8.68, 17.74], [-10.08, -7.24, 18.18], [-11.76, -9.72, 18.18], [-11.76, -5.8, 18.63], [-9.95, -7.56, 20.41], [-11.65, -5.99, 20.88], [-10.12, -8.51, 20.9], [-3.41, -9.64, 20.93], [-11.67, -5.69, 24.08], [-3.22, -8.39, 22.75], [-11.45, -6.59, 23.4], [-11.3, -7.44, 22.71], [-1.42, -3.65, 46.74], [-10.24, -7.69, 46.35], [-1.93, -5.06, 45.95], [-2.76, -6.49, 46.62], [-8.72, -4.09, 45.95], [-8.0, -1.38, 46.01], [-10.07, -2.3, 45.9], [-6.85, -3.22, 45.51], [-6.53, -6.88, 45.35], [-3.45, -7.81, 45.62], [-4.74, -8.99, 45.76], [-5.62, -5.47, 45.57], [-9.51, -9.25, 45.24], [-10.67, -5.98, 45.19], [-8.26, -6.82, 45.44], [-11.95, -8.55, 45.19], [-4.77, -3.24, 44.58], [-1.8, -1.62, 44.65], [-5.65, -9.85, 44.38], [-7.67, -0.23, 44.61], [-9.2, -5.05, 44.49], [-4.36, -4.99, 44.34], [-3.77, -6.84, 44.13], [-6.33, -8.06, 44.09], [-10.09, -3.49, 43.84], [-6.73, -1.68, 43.76], [-9.14, -0.75, 43.6], [-7.63, -4.43, 43.62], [-4.01, -0.47, 43.55], [-2.58, -4.54, 44.17], [-8.46, -8.25, 43.49], [-11.73, -7.07, 43.34], [-1.7, -3.01, 43.61], [-5.02, -1.93, 43.46], [-9.61, -6.17, 42.93], [-10.53, -8.92, 42.88], [-5.0, -5.16, 42.65], [-4.99, -9.72, 42.67], [-8.44, -2.54, 42.4], [-5.02, -7.48, 42.23], [-6.72, -5.03, 42.25], [-10.02, -0.04, 42.3], [-7.08, -6.67, 41.81], [-2.94, -8.31, 41.82], [-4.73, -2.42, 41.74], [-2.0, -2.7, 41.86], [-3.37, -4.34, 41.22], [-3.37, -0.64, 41.31], [-10.09, -9.39, 41.26], [-10.05, -5.62, 41.31], [-11.78, -6.04, 41.29], [-8.39, -8.91, 41.25], [-9.79, -1.22, 41.03], [-7.02, -3.83, 41.03], [-7.02, -1.15, 40.89], [-9.79, -3.91, 40.9], [-5.99, -8.57, 40.36], [-4.09, -6.42, 40.37], [-12.6, -7.5, 40.19], [-10.92, -2.53, 40.19], [-7.56, -7.5, 40.19], [-5.88, -2.53, 40.19], [-9.13, -6.42, 40.02], [-11.03, -8.57, 40.02], [-4.75, -3.91, 39.49], [-1.98, -1.15, 39.49], [-1.98, -3.83, 39.36], [-4.75, -1.22, 39.36], [-3.37, -8.88, 39.18], [-6.72, -6.11, 39.18], [-8.4, -0.65, 39.12], [-8.4, -4.4, 39.12], [-5.04, -5.62, 39.12], [-5.05, -9.37, 39.12], [-7.02, -2.61, 38.66], [-9.78, -2.44, 38.66], [-8.01, -8.3, 38.51], [-12.16, -6.69, 38.51], [-3.36, -2.53, 38.05], [-10.08, -7.5, 38.06], [-5.03, -0.04, 38.08], [-1.7, -5.02, 38.08], [-10.08, -9.78, 37.63], [-10.09, -5.21, 37.63], [-5.45, -8.9, 37.47], [-4.64, -6.09, 37.47], [-6.72, -6.88, 37.0], [-3.37, -8.11, 37.0], [-10.07, -1.92, 37.0], [-6.74, -3.13, 37.0], [-7.67, -4.62, 36.94], [-9.13, -0.44, 36.93], [-2.64, -4.32, 36.77], [-4.09, -0.74, 36.77], [-1.67, -1.63, 36.61], [-5.05, -3.43, 36.61], [-11.37, -8.11, 36.09], [-8.79, -6.88, 36.09], [-9.24, -5.01, 35.93], [-4.2, -5.01, 35.93], [-2.52, -0.04, 35.93], [-7.56, -0.04, 35.93], [-7.11, -1.92, 35.78], [-9.69, -3.14, 35.78], [-6.74, -8.4, 35.25], [-3.35, -6.6, 35.26], [-5.77, -5.71, 35.1], [-4.32, -9.29, 35.1], [-10.81, -5.4, 34.93], [-9.35, -9.58, 34.93], [-1.69, -3.14, 34.87], [-5.04, -1.91, 34.87], [-8.42, -8.1, 34.87], [-11.75, -6.89, 34.87], [-2.96, -1.12, 34.4], [-3.76, -3.94, 34.4], [-8.41, -0.24, 34.23], [-8.4, -4.81, 34.23], [-5.04, -7.5, 33.81], [-8.4, -2.53, 33.81], [-10.09, -0.05, 33.79], [-6.71, -5.01, 33.79], [-10.48, -1.72, 33.36], [-6.33, -3.34, 33.36], [-11.47, -7.41, 33.21], [-8.7, -7.58, 33.21], [-10.08, -9.37, 32.75], [-10.08, -5.62, 32.75], [-3.37, -4.41, 32.75], [-3.36, -0.65, 32.75], [-5.04, -1.14, 32.69], [-1.69, -3.92, 32.69], [-6.43, -6.19, 32.51], [-3.66, -8.8, 32.51], [-3.66, -6.11, 32.38], [-6.43, -8.88, 32.38], [-9.35, -3.6, 31.85], [-7.45, -1.45, 31.85], [-5.88, -2.53, 31.68], [-7.56, -7.5, 31.67], [-10.92, -2.53, 31.68], [-12.6, -7.5, 31.67], [-2.41, -1.45, 31.5], [-4.31, -3.6, 31.5], [-11.48, -8.9, 30.98], [-8.69, -6.1, 31.01], [-8.69, -8.79, 30.86], [-11.45, -6.2, 30.89], [-6.71, -3.93, 30.63], [-10.09, -1.14, 30.62], [-5.07, -5.61, 30.64], [-5.03, -9.38, 30.58], [-8.39, -0.68, 30.56], [-8.4, -4.4, 30.6], [-3.65, -7.58, 30.16], [-6.41, -7.42, 30.16], [-1.29, -3.31, 30.01], [-5.4, -1.7, 30.04], [-10.12, -7.52, 29.54], [-3.37, -2.5, 29.6], [-11.68, -5.0, 29.62], [-5.06, -0.05, 29.58], [-3.31, -4.8, 29.25], [-3.38, -0.26, 29.06], [-8.87, -3.96, 28.97], [-8.0, -1.16, 28.92], [-10.03, -1.98, 28.35], [-6.83, -3.24, 28.28], [-6.73, -6.88, 28.52], [-3.35, -8.1, 28.5], [-4.34, -9.55, 28.38], [-5.7, -5.45, 28.42], [-9.38, -9.32, 28.28], [-10.85, -5.74, 28.27], [-8.43, -6.68, 28.22], [-11.77, -8.38, 28.08], [-4.6, -3.17, 27.58], [-2.11, -1.94, 27.46], [-2.52, -0.06, 27.34], [-7.55, -0.11, 27.33], [-9.19, -5.08, 27.36], [-4.07, -4.98, 27.66], [-3.79, -6.82, 27.34], [-6.36, -8.09, 27.28], [-10.23, -3.64, 26.73], [-6.59, -1.6, 26.73], [-9.15, -0.74, 26.64], [-7.62, -4.47, 26.71], [-4.04, -0.37, 26.26], [-2.87, -4.69, 26.32], [-8.57, -8.18, 26.48], [-11.65, -6.86, 26.3], [-1.8, -3.31, 26.42], [-4.92, -1.82, 26.48], [-9.61, -6.27, 25.96], [-10.51, -8.92, 25.86], [-4.94, -9.67, 25.65], [-5.06, -7.45, 25.65], [-13.27, -9.75, 25.45], [-3.05, -8.04, 24.98]], "relaxed_positions_A": [[-8.4, -3.38, 7.02], [-6.72, -2.01, 7.46], [-8.4, -4.41, 7.38], [-8.4, -0.55, 7.79], [-6.72, -2.19, 9.7], [-8.4, -0.74, 10.1], [-6.72, -3.23, 10.14], [-6.72, -4.27, 10.57], [-8.4, -1.01, 12.38], [-6.72, -4.54, 12.83], [-8.4, -2.06, 12.83], [-8.4, -3.1, 13.27], [-6.72, -4.85, 15.06], [-8.4, -3.41, 15.51], [-6.72, -0.92, 15.51], [-10.08, -1.97, 15.95], [-8.4, -3.71, 17.74], [-6.72, -2.27, 18.18], [-8.4, -4.76, 18.18], [-8.4, -0.83, 18.63], [-6.7, -2.48, 20.45], [-8.45, -1.21, 20.85], [-6.66, -3.6, 20.89], [-10.05, -4.64, 21.4], [-9.33, -0.47, 23.86], [-9.57, -4.59, 24.6], [-8.89, -1.81, 23.79], [-8.52, -2.7, 23.59], [-5.04, -3.38, 7.02], [-3.36, -2.01, 7.46], [-5.04, -4.41, 7.38], [-5.04, -0.55, 7.79], [-3.36, -2.19, 9.7], [-5.04, -0.74, 10.1], [-3.36, -3.23, 10.14], [-3.36, -4.27, 10.57], [-5.04, -1.01, 12.38], [-3.36, -4.54, 12.83], [-5.04, -2.06, 12.83], [-5.04, -3.1, 13.27], [-3.36, -4.85, 15.06], [-5.04, -3.41, 15.51], [-3.36, -0.92, 15.51], [-6.72, -1.97, 15.95], [-5.04, -3.71, 17.74], [-3.36, -2.27, 18.18], [-5.04, -4.76, 18.18], [-5.04, -0.83, 18.63], [-3.47, -2.62, 20.53], [-5.11, -0.99, 20.92], [-3.41, -3.6, 21.09], [-6.62, -4.6, 21.27], [-5.3, -0.93, 23.29], [-6.88, -3.48, 25.02], [-5.1, -1.67, 23.94], [-4.75, -2.6, 24.84], [-8.4, -8.35, 7.02], [-6.72, -6.98, 7.46], [-8.4, -9.38, 7.38], [-8.4, -5.52, 7.79], [-6.72, -7.16, 9.7], [-8.4, -5.71, 10.1], [-6.72, -8.19, 10.14], [-6.72, -9.24, 10.57], [-8.4, -5.98, 12.38], [-6.72, -9.51, 12.83], [-8.4, -7.03, 12.83], [-8.4, -8.07, 13.27], [-6.72, -9.81, 15.06], [-8.4, -8.37, 15.51], [-6.72, -5.89, 15.51], [-10.08, -6.94, 15.95], [-8.4, -8.68, 17.74], [-6.72, -7.24, 18.18], [-8.4, -9.72, 18.18], [-8.4, -5.8, 18.63], [-6.7, -7.54, 20.44], [-8.34, -6.04, 20.99], [-6.71, -8.54, 20.98], [-10.27, -9.6, 21.41], [-8.16, -6.01, 23.3], [-10.48, -9.32, 23.69], [-7.77, -6.7, 23.87], [-7.17, -7.76, 24.6], [-1.68, -3.38, 7.02], [-10.08, -2.01, 7.46], [-1.68, -4.41, 7.38], [-1.68, -0.55, 7.79], [-10.08, -2.19, 9.7], [-1.68, -0.74, 10.1], [-10.08, -3.23, 10.14], [-10.08, -4.27, 10.57], [-1.68, -1.01, 12.38], [-10.08, -4.54, 12.83], [-1.68, -2.06, 12.83], [-1.68, -3.1, 13.27], [-10.08, -4.85, 15.06], [-1.68, -3.41, 15.51], [-10.08, -0.92, 15.51], [-3.36, -1.97, 15.95], [-1.68, -3.71, 17.74], [-10.08, -2.27, 18.18], [-1.68, -4.76, 18.18], [-1.68, -0.83, 18.63], [-10.15, -2.58, 20.45], [-1.77, -1.14, 20.83], [-10.09, -3.66, 20.95], [-3.36, -4.62, 21.66], [-1.82, -1.3, 23.0], [-3.37, -4.4, 24.04], [-1.72, -1.95, 23.74], [-1.8, -2.88, 24.69], [-5.04, -8.35, 7.02], [-3.36, -6.98, 7.46], [-5.04, -9.38, 7.38], [-5.04, -5.52, 7.79], [-3.36, -7.16, 9.7], [-5.04, -5.71, 10.1], [-3.36, -8.19, 10.14], [-3.36, -9.24, 10.57], [-5.04, -5.98, 12.38], [-3.36, -9.51, 12.83], [-5.04, -7.03, 12.83], [-5.04, -8.07, 13.27], [-3.36, -9.81, 15.06], [-5.04, -8.37, 15.51], [-3.36, -5.89, 15.51], [-6.72, -6.94, 15.95], [-5.04, -8.68, 17.74], [-3.36, -7.24, 18.18], [-5.04, -9.72, 18.18], [-5.04, -5.8, 18.63], [-3.31, -7.45, 20.42], [-5.02, -6.02, 20.83], [-3.36, -8.61, 20.57], [-6.74, -9.55, 21.49], [-5.32, -5.47, 24.41], [-6.62, -9.91, 24.1], [-5.28, -6.24, 23.46], [-5.08, -7.08, 22.83], [-11.76, -8.35, 7.02], [-10.08, -6.98, 7.46], [-11.76, -9.38, 7.38], [-11.76, -5.52, 7.79], [-10.08, -7.16, 9.7], [-11.76, -5.71, 10.1], [-10.08, -8.19, 10.14], [-10.08, -9.24, 10.57], [-11.76, -5.98, 12.38], [-10.08, -9.51, 12.83], [-11.76, -7.03, 12.83], [-11.76, -8.07, 13.27], [-10.08, -9.81, 15.06], [-11.76, -8.37, 15.51], [-10.08, -5.89, 15.51], [-3.36, -6.94, 15.95], [-11.76, -8.68, 17.74], [-10.08, -7.24, 18.18], [-11.76, -9.72, 18.18], [-11.76, -5.8, 18.63], [-9.97, -7.59, 20.38], [-11.68, -6.04, 20.9], [-10.13, -8.54, 20.89], [-3.4, -9.65, 20.94], [-11.6, -5.66, 24.06], [-3.26, -8.38, 22.78], [-11.44, -6.55, 23.4], [-11.35, -7.44, 22.69], [-1.41, -3.68, 46.77], [-10.24, -7.72, 46.38], [-1.92, -5.08, 45.98], [-2.75, -6.51, 46.65], [-8.71, -4.12, 45.98], [-8.0, -1.41, 46.04], [-10.06, -2.33, 45.93], [-6.84, -3.25, 45.54], [-6.53, -6.91, 45.38], [-3.44, -7.83, 45.65], [-4.73, -9.02, 45.79], [-5.61, -5.5, 45.6], [-9.5, -9.27, 45.27], [-10.66, -6.0, 45.22], [-8.25, -6.84, 45.47], [-11.94, -8.57, 45.22], [-4.76, -3.26, 44.61], [-1.79, -1.64, 44.68], [-5.64, -9.88, 44.41], [-7.66, -0.25, 44.64], [-9.19, -5.08, 44.52], [-4.35, -5.02, 44.37], [-3.76, -6.86, 44.16], [-6.32, -8.08, 44.12], [-10.08, -3.52, 43.87], [-6.72, -1.7, 43.79], [-9.13, -0.78, 43.63], [-7.62, -4.45, 43.66], [-4.0, -0.49, 43.58], [-2.57, -4.56, 44.2], [-8.45, -8.27, 43.52], [-11.72, -7.1, 43.37], [-1.69, -3.04, 43.64], [-5.02, -1.95, 43.49], [-9.6, -6.19, 42.96], [-10.52, -8.94, 42.91], [-4.99, -5.18, 42.68], [-4.98, -9.75, 42.7], [-8.43, -2.56, 42.43], [-5.02, -7.51, 42.26], [-6.72, -5.05, 42.28], [-10.01, -0.06, 42.33], [-7.08, -6.69, 41.84], [-2.93, -8.33, 41.85], [-4.73, -2.44, 41.77], [-1.99, -2.72, 41.89], [-3.36, -4.37, 41.25], [-3.36, -0.67, 41.34], [-10.08, -9.41, 41.29], [-10.04, -5.64, 41.34], [-11.77, -6.07, 41.32], [-8.38, -8.94, 41.28], [-9.78, -1.25, 41.06], [-7.01, -3.86, 41.06], [-7.01, -1.17, 40.92], [-9.78, -3.93, 40.93], [-5.99, -8.59, 40.39], [-4.08, -6.44, 40.4], [-12.59, -7.52, 40.22], [-10.91, -2.55, 40.22], [-7.55, -7.52, 40.22], [-5.88, -2.55, 40.22], [-9.12, -6.44, 40.05], [-11.02, -8.59, 40.05], [-4.74, -3.93, 39.52], [-1.97, -1.17, 39.52], [-1.97, -3.86, 39.39], [-4.74, -1.25, 39.39], [-3.36, -8.91, 39.21], [-6.71, -6.13, 39.21], [-8.4, -0.68, 39.15], [-8.39, -4.42, 39.15], [-5.03, -5.64, 39.15], [-5.04, -9.4, 39.15], [-7.01, -2.63, 38.69], [-9.78, -2.47, 38.69], [-8.0, -8.33, 38.54], [-12.15, -6.71, 38.54], [-3.36, -2.55, 38.08], [-10.07, -7.52, 38.09], [-5.03, -0.06, 38.11], [-1.69, -5.04, 38.11], [-10.07, -9.8, 37.66], [-10.08, -5.23, 37.66], [-5.44, -8.93, 37.5], [-4.63, -6.11, 37.5], [-6.71, -6.9, 37.03], [-3.36, -8.14, 37.03], [-10.06, -1.95, 37.03], [-6.73, -3.16, 37.03], [-7.66, -4.64, 36.97], [-9.12, -0.46, 36.96], [-2.64, -4.34, 36.8], [-4.08, -0.76, 36.8], [-1.66, -1.65, 36.64], [-5.05, -3.45, 36.64], [-11.36, -8.13, 36.12], [-8.79, -6.91, 36.12], [-9.23, -5.04, 35.96], [-4.2, -5.04, 35.96], [-2.52, -0.07, 35.96], [-7.56, -0.07, 35.96], [-7.11, -1.94, 35.81], [-9.68, -3.16, 35.81], [-6.73, -8.42, 35.28], [-3.34, -6.62, 35.29], [-5.76, -5.73, 35.13], [-4.31, -9.31, 35.13], [-10.8, -5.43, 34.96], [-9.35, -9.61, 34.96], [-1.68, -3.17, 34.9], [-5.03, -1.93, 34.9], [-8.41, -8.13, 34.9], [-11.74, -6.91, 34.9], [-2.95, -1.14, 34.43], [-3.76, -3.96, 34.43], [-8.4, -0.27, 34.26], [-8.39, -4.84, 34.26], [-5.04, -7.52, 33.84], [-8.39, -2.55, 33.84], [-10.08, -0.07, 33.82], [-6.7, -5.03, 33.82], [-10.47, -1.74, 33.39], [-6.32, -3.36, 33.39], [-11.46, -7.44, 33.24], [-8.69, -7.6, 33.24], [-10.07, -9.39, 32.78], [-10.07, -5.65, 32.78], [-3.36, -4.43, 32.78], [-3.35, -0.67, 32.78], [-5.03, -1.16, 32.72], [-1.68, -3.94, 32.72], [-6.42, -6.22, 32.54], [-3.65, -8.82, 32.54], [-3.65, -6.14, 32.41], [-6.42, -8.9, 32.41], [-9.35, -3.63, 31.88], [-7.44, -1.48, 31.88], [-5.87, -2.55, 31.71], [-7.56, -7.52, 31.7], [-10.91, -2.55, 31.71], [-12.59, -7.52, 31.7], [-2.4, -1.48, 31.53], [-4.31, -3.63, 31.53], [-11.47, -8.93, 30.99], [-8.68, -6.13, 31.02], [-8.68, -8.82, 30.87], [-11.44, -6.22, 30.91], [-6.71, -3.95, 30.64], [-10.08, -1.17, 30.63], [-5.07, -5.64, 30.68], [-5.01, -9.4, 30.62], [-8.38, -0.71, 30.59], [-8.4, -4.42, 30.63], [-3.64, -7.59, 30.18], [-6.4, -7.44, 30.19], [-1.28, -3.33, 30.02], [-5.4, -1.73, 30.06], [-10.11, -7.55, 29.58], [-3.36, -2.53, 29.65], [-11.67, -5.02, 29.65], [-5.05, -0.08, 29.6], [-3.3, -4.82, 29.27], [-3.37, -0.29, 29.08], [-8.87, -3.98, 29.0], [-7.99, -1.19, 28.93], [-10.03, -2.01, 28.37], [-6.82, -3.26, 28.32], [-6.73, -6.9, 28.55], [-3.33, -8.12, 28.53], [-4.32, -9.57, 28.4], [-5.7, -5.46, 28.42], [-9.37, -9.36, 28.29], [-10.86, -5.77, 28.3], [-8.42, -6.71, 28.25], [-11.76, -8.41, 28.08], [-4.59, -3.19, 27.61], [-2.11, -1.95, 27.46], [-2.5, -0.07, 27.37], [-7.55, -0.14, 27.34], [-9.19, -5.11, 27.42], [-4.07, -5.0, 27.69], [-3.78, -6.84, 27.37], [-6.35, -8.1, 27.31], [-10.25, -3.68, 26.74], [-6.57, -1.64, 26.7], [-9.14, -0.78, 26.63], [-7.65, -4.46, 26.72], [-4.02, -0.37, 26.29], [-2.88, -4.71, 26.33], [-8.56, -8.2, 26.5], [-11.64, -6.87, 26.33], [-1.81, -3.33, 26.43], [-4.88, -1.83, 26.52], [-9.6, -6.31, 26.0], [-10.51, -8.94, 25.87], [-4.92, -9.66, 25.68], [-5.06, -7.44, 25.69], [-13.25, -9.74, 25.46], [-3.05, -8.03, 24.99]], "largest_force_eV_per_A": 0.24}, "notes_on_the_results": {"warnings": ["Y₃Al₅O₁₂'s bare levels, and so the dipole, are those of its partly filled plane, and may be far from a real surface's. So may the line-up, where the crystals hardly bond.", "The joined cell has rearranged, moving an atom of Na in NaHF₂ by 2.1 Å, and another search could end elsewhere.", "Alone, the slab of Y₃Al₅O₁₂ has rearranged, moving an atom of O by 2.6 Å. Its bare levels are that slab's, and the work is measured against it.", "The joined cell is the search's own, and wasn't started again from the lower bare film, so it may not be the lowest. A lower one would have a higher work, and could have another line-up and dipole.", "The comparison with measurements had each search's own bare slabs and joined cell, so it doesn't test a work that is found this way."]}, "run_times": ["structure search with the learned potential PET-MAD and D3 (368 atoms): 1,609 s on 16 vCPUs (Intel Xeon).", "r²SCAN+rVV10 potentials and edges of a bulk crystal in our DFT code, 2 runs (4 to 80 atoms): 4 to 13 s each on 16 vCPUs (AMD EPYC).", "HSE06 band edges of a bulk crystal in our DFT code (4 atoms): 9 s on 16 vCPUs (Intel Xeon).", "HSE06 band edges of a bulk crystal in our DFT code (80 atoms): 28 s on 60 vCPUs (AMD EPYC).", "r²SCAN+rVV10 relaxation of a slab in our DFT code, 3 runs (168 to 368 atoms): 163 to 2,281 s each on 16 vCPUs (Intel Xeon).", "r²SCAN+rVV10 single point of a slab in our DFT code, 3 runs (168 to 368 atoms): 58 to 384 s each on 16 vCPUs (Intel Xeon).", "r²SCAN+rVV10 relaxation of the film that starts from the table's slab in our DFT code (200 atoms): 349 s on 16 vCPUs (Intel Xeon).", "r²SCAN+rVV10 single point of the film that starts from the table's slab in our DFT code (200 atoms): 183 s on 16 vCPUs (Intel Xeon).", "HSE06 band edges of NaHF₂, at listed points and over the zone, in our DFT code (4 atoms): 10 s on 16 vCPUs (Intel Xeon).", "HSE06 band edges of Y₃Al₅O₁₂, at listed points and over the zone, in our DFT code (80 atoms): 61 s on 16 vCPUs (AMD EPYC)."]}